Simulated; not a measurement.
{"formula": "Pb4Gd3BiO14", "space_group": "R-3m", "property": "band gap", "method": {"name": "HSE06, without phonons or spin–orbit coupling, but for the values that name the coupling", "program": "dft", "known_error": "In our tests on 150 semiconductors to which it gave 1 to 4 eV, HSE06 missed the measured gap by 0.3 eV on average, and was up to about 1 eV too narrow in ionic ones."}, "notes": ["The least direct gap is taken within one spin.", "That is with the moments along c, and is only an estimate, since a magnet's band edges may be other states in the two methods.", "Coordinates of k are in the reciprocal axes of the conventional cell.", "The remaining notes are on the crystal's structure and ground state.", "r²SCAN can choose the wrong magnetic order, or give one to a crystal that really has none."], "caution": "The crystal's structure or ground state is in some doubt; see the notes after the results.", "structure": {"cell": {"a": 7.635, "c": 18.639}, "sites": [["Pb", "3a", 0, 0, 0], ["Pb", "9d", 0.5, 0, 0.5], ["Gd", "9e", 0.5, 0, 0], ["Bi", "3b", 0, 0, 0.5], ["O", "6c", 0, 0, 0.3723], ["O", "18h", 0.1448, 0.8552, 0.1993], ["O", "18h", 0.1464, 0.8536, 0.9483]], "relaxed_in": "r²SCAN", "starting_structure": "a guess, made by putting other elements into another crystal's structure, and relaxing or resizing it with learned potentials"}, "values": {"band_gap_eV": 2.42, "gap_type": "indirect", "valence_top_at": "zone-boundary point k = (0, 0, 1.5)", "conduction_bottom_at": "Γ", "least_direct_gap_eV": 2.56, "least_direct_gap_at": "Γ", "band_gap_with_spin_orbit_eV": 2.41}, "ground_state": {"method": "r²SCAN", "program": "dft", "energy_above_hull_meV_per_atom": 3, "band_gap_eV": 1.73, "band_gap_with_spin_orbit_eV": 1.72, "magnetic_order": "ferrimagnetic", "kind_of_order_is_decided_in_this_method": false}, "notes_on_the_results": {"notes": ["Both edges belong to the majority spin.", "The gap with spin–orbit coupling is HSE06's, less the 0.01 eV that the coupling takes from the gap in r²SCAN on this structure.", "The remaining notes are on the crystal's structure and ground state.", "The magnetic order is undecided, since the lowest states are too close to rank with confidence."]}, "run_times": {"this_property": ["HSE06 single point with band energies (22 atoms, 3×3×3 k-mesh, bands at 5 k-points, spin-polarised): 88 s on 16 vCPUs (Intel Xeon)."]}}